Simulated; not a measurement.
{"material": "P-4m2 InGaP₂(100) [zincblende (110)] on P6₃/mmc AgCoO₂(10-10)", "family": "junctions of semiconductors and insulators", "design": {"substrate": "AgCoO2", "film": "InGaP2", "fit": 1}, "method": "One abrupt interface between two stoichiometric slabs in vacuum, at 0 K, with the film strained to the substrate. Indices are on the axes of each space group's standard setting. Each crystal was relaxed beforehand in r²SCAN+rVV10 in VASP. The learned potential PET-MAD ranked its faces and endings, and with D3 chose the arrangement, and but for magnetic metals and some other magnets set the film's thinning and inner displacements and each slab's far face, which DFT holds as they are. r²SCAN+rVV10 in our DFT code (PAW, 480 eV, dipole correction) relaxed up to 6 Å on each side of the interface, and the same atoms of each slab alone, for up to three pairs of endings. The values are those of the pair with the highest work of separation less the cost of its two cuts, which is the potential's less what the bare slabs gain in DFT. Band edges are those of the unstrained bulk crystals in HSE06, plus any spin–orbit shift from r²SCAN in VASP, lined up by the atoms' potentials in each slab's middle, and followed to the interface along any field there.", "check_against_measurements": {"summary": "The valence offsets were compared with published measurements on 103 pairs, whatever face was measured, and the conduction offsets on 40, many of them derived from measured gaps. They were 0.91 and 0.93 eV off (root mean square). Half of the valence offsets were within 0.38 eV, but 19 missed by over 1 eV, and the worst by 3.9 eV. Sorted afterwards, those with a face that is said to be made neutral by a partly filled plane, or with a warning of a field, did no better than predicting no change, and those with a gap of over 6 eV were about 1.2 eV off. The work and the dipole are unchecked. About a fifth of the library was added after this comparison: most of its magnets, ordered alloys and semimetals, every crystal of over 24 atoms, and those with Pr, Nd or a noble gas.", "properties": {"valence offset": {"bar": "missed, with a mean error in a change of 0.92 eV, against a bar of 0.35 and 1.76 for predicting no change", "least_change_taken_as_resolved": "0.95 eV"}, "conduction offset": {"bar": "missed, with a mean error in a change of 0.70 eV, against a bar of 0.35 and 1.42 for predicting no change", "least_change_taken_as_resolved": "0.95 eV"}}}, "warnings": ["Under this face, InGaP₂'s ordered cell has planes with unlike shares of In and Ga, where a random alloy's are alike. So its bare levels and the values belong to this ordering and ending, and needn't be the alloy's.", "InGaP₂ is a small ordered cell, which stands for a crystal whose mixed atoms are usually disordered. Its gap and band edges may differ from a random one's by a few tenths of an eV.", "Nothing tests how far the two crystals would react in time, or whether this interface could be grown. Other faces, endings or oxygen contents can give very different values."], "substrate": {"formula": "AgCoO2", "space_group": "P6_3/mmc", "lattice_lengths_A": [2.853, 2.853, 12.242], "face": "(10-10)", "cells_in_the_ending": 1, "outer_planes_before_relaxing": "AgO₂, Co₂ at 0.8 Å, AgO₂ at 1.6 Å, AgO₂ at 2.5 Å", "on_the_relaxed_bare_face": "each element's outermost atom lies at a depth of 0.0 Å for Ag, 0.1 Å for O and 0.9 Å for Co", "hse06_gap_eV": 2.8, "r2scan_rvv10_gap_without_spin_orbit_coupling_eV": 1.12, "spin_orbit_coupling_included": true, "bare_ionisation_energy_eV": 6.59, "bare_electron_affinity_eV": 3.8}, "film": {"formula": "InGaP2", "space_group": "P-4m2", "lattice_lengths_A": [3.985, 3.985, 5.709], "face": "(100)", "cells_in_the_ending": 1, "outer_planes_before_relaxing": "GaP, InP at 2.0 Å", "on_the_relaxed_bare_face": "each element's outermost atom lies at a depth of 0.0 Å for P, 0.7 Å for Ga and 2.1 Å for In", "note": "The lattice lengths are the unstrained crystal's, and the bare levels the strained film's.", "hse06_gap_eV": 1.78, "r2scan_rvv10_gap_without_spin_orbit_coupling_eV": 1.39, "spin_orbit_coupling_included": true, "bare_ionisation_energy_eV": 5.79, "bare_electron_affinity_eV": 4.01}, "fit": "3 cells of InGaP₂(100) on 2 of AgCoO₂(10-10), with [001] along [1-210], in 69.9 Å² and 216 atoms; the film is strained by +2.4% and −0.1% in the plane and −0.4% along its normal", "values": {"valence_offset_eV": 0.86, "conduction_offset_eV": -0.15, "work_of_separation_J_per_m2": 1.1, "shortest_distance_across_A": 1.93, "interface_dipole_eV": 0.06, "alignment": "straddling (type I), with the lower conduction edge in InGaP₂ and the higher valence edge in InGaP₂"}, "standard_errors": {}, "definitions": {"valence_offset_eV": "The film's valence edge less the substrate's.", "conduction_offset_eV": "The film's conduction edge less the substrate's.", "work_of_separation_J_per_m2": "The energy to part the interface into two relaxed slabs, with the film still strained.", "shortest_distance_across_A": "The shortest distance between an atom of the substrate and one of the film.", "interface_dipole_eV": "How far joining raises the film's levels against the substrate's, from where a common vacuum level puts them."}, "search": ["the learned potential PET-MAD, with D3's dispersion, relaxed 32 placings of 2 pairs of endings, and has a work of separation of 1.06 J/m² for this one", "AgCoO₂ ends, before relaxing and in one cell of its face, in AgO₂, Co₂ at 0.8 Å, AgO₂ at 1.6 Å, AgO₂ at 2.5 Å", "InGaP₂ ends, before relaxing and in one cell of its face, in GaP, InP at 2.0 Å", "InGaP₂'s indices are on its ordered cell's axes, and its (100) is the (110) face of its parent zincblende"], "other_endings": ["in the same DFT with InGaP₂ ending in InP, GaP at 2.0 Å, which ranks 0.15 J/m² behind: valence offset +0.92 eV, conduction offset −0.10 eV, dipole −0.24 eV and work of separation 0.95 J/m², with a bare ionisation energy of 5.44 eV for InGaP₂ and In–O nearest across (its joined cell's furthest atom, of In, moved 0.41 Å)"], "bonding": "shortest distance across 1.93 Å (Ga–O, the film's atom first); contacts within 1.17 times their covalent radii and 0.7 Å of both atoms' shortest: Ga–O 2.9 per nm² at 1.93 Å, P–Co 2.9 per nm² at 2.35 Å, P–Ag 2.9 per nm² at 2.48–2.60 Å", "structure": {"cell_A": [[5.706, 0.0, 0.0], [0.0, 12.242, 0.0], [0.0, 0.0, 60.48]], "symbols": "Ag O O Co Co Ag O O Ag O O Co Co Ag O O Ag O O Co Co Ag O O Ag O O Co Co Ag O O Ag O O Co Co Ag O O Ag O O Co Co Ag O O Ag O O Co Co Ag O O Ag O O Co Co Ag O O Ag O O Co Co Ag O O Ag O O Co Co Ag O O Ag O O Co Co Ag O O Ag O O Co Co Ag O O Ag O O Co Co Ag O O Ag O O Co Co Ag O O Ag O O Co Co Ag O O Ag O O Co Co Ag O O Ag O O Co Co Ag O O Ag O O Co Co Ag O O In P Ga P In P Ga P In P Ga P In P Ga P In P Ga P In P Ga P In P Ga P In P Ga P In P Ga P In P Ga P In P Ga P In P Ga P In P Ga P In P Ga P In P Ga P In P Ga P In P Ga P In P Ga P", "substrate_atoms": 144, "positions_from_the_learned_potential_A": [[1.43, 3.07, 7.76], [1.42, 0.99, 7.85], [1.43, 5.14, 7.85], [5.7, 0.13, 8.64], [0.0, 6.0, 8.64], [1.43, 9.18, 9.35], [1.42, 11.29, 9.39], [1.43, 7.08, 9.39], [0.0, 3.06, 10.23], [5.71, 0.92, 10.29], [0.0, 5.2, 10.29], [1.42, 12.21, 11.08], [1.43, 6.15, 11.08], [0.0, 9.18, 11.86], [0.0, 11.28, 11.9], [0.0, 7.09, 11.9], [1.43, 3.06, 12.7], [1.43, 0.94, 12.71], [1.43, 5.18, 12.71], [0.0, 0.0, 13.54], [0.0, 6.12, 13.54], [1.43, 9.18, 14.36], [1.43, 11.28, 14.36], [1.43, 7.08, 14.36], [0.0, 3.06, 15.18], [0.0, 0.96, 15.18], [0.0, 5.16, 15.18], [1.43, 0.0, 16.01], [1.43, 6.12, 16.01], [2.85, 9.18, 16.83], [2.85, 11.28, 16.83], [2.85, 7.08, 16.83], [1.43, 3.06, 17.65], [1.43, 0.96, 17.65], [1.43, 5.16, 17.65], [0.0, 0.0, 18.48], [0.0, 6.12, 18.48], [1.43, 9.18, 19.3], [1.43, 11.28, 19.3], [1.43, 7.08, 19.3], [0.0, 3.06, 20.12], [0.0, 0.96, 20.12], [0.0, 5.16, 20.12], [1.43, 0.0, 20.95], [1.43, 6.12, 20.95], [2.85, 9.18, 21.77], [2.85, 11.28, 21.77], [2.85, 7.08, 21.77], [1.43, 3.06, 22.6], [1.43, 0.96, 22.6], [1.43, 5.16, 22.6], [0.0, 0.0, 23.42], [0.0, 6.12, 23.42], [1.43, 9.18, 24.22], [1.43, 11.29, 24.25], [1.43, 7.07, 24.25], [0.0, 3.06, 25.09], [0.0, 0.96, 25.06], [5.7, 5.16, 25.06], [1.42, 0.03, 25.89], [1.42, 6.09, 25.89], [2.89, 9.18, 26.61], [2.85, 11.33, 26.67], [2.85, 7.03, 26.67], [1.43, 3.06, 27.62], [1.41, 0.99, 27.56], [1.41, 5.13, 27.56], [5.67, 0.03, 28.41], [5.67, 6.09, 28.41], [1.47, 9.18, 28.92], [1.48, 11.3, 29.15], [1.48, 7.06, 29.15], [4.28, 3.07, 7.76], [4.28, 0.99, 7.85], [4.28, 5.14, 7.85], [2.85, 0.13, 8.64], [2.86, 6.0, 8.64], [4.28, 9.18, 9.35], [4.28, 11.29, 9.39], [4.28, 7.08, 9.39], [2.85, 3.06, 10.23], [2.85, 0.92, 10.29], [2.86, 5.2, 10.29], [4.28, 12.21, 11.08], [4.28, 6.15, 11.08], [2.85, 9.18, 11.86], [2.85, 11.28, 11.9], [2.86, 7.09, 11.9], [4.28, 3.06, 12.7], [4.28, 0.94, 12.71], [4.28, 5.18, 12.71], [2.85, 0.0, 13.54], [2.85, 6.12, 13.54], [4.28, 9.18, 14.36], [4.28, 11.28, 14.36], [4.28, 7.08, 14.36], [2.85, 3.06, 15.18], [2.85, 0.96, 15.18], [2.85, 5.16, 15.18], [4.28, 0.0, 16.01], [4.28, 6.12, 16.01], [5.71, 9.18, 16.83], [5.71, 11.28, 16.83], [5.71, 7.08, 16.83], [4.28, 3.06, 17.65], [4.28, 0.96, 17.65], [4.28, 5.16, 17.65], [2.85, 0.0, 18.48], [2.85, 6.12, 18.48], [4.28, 9.18, 19.3], [4.28, 11.28, 19.3], [4.28, 7.08, 19.3], [2.85, 3.06, 20.12], [2.85, 0.96, 20.12], [2.85, 5.16, 20.12], [4.28, 0.0, 20.95], [4.28, 6.12, 20.95], [5.71, 9.18, 21.77], [5.71, 11.28, 21.77], [5.71, 7.08, 21.77], [4.28, 3.06, 22.6], [4.28, 0.96, 22.6], [4.28, 5.16, 22.6], [2.85, 0.0, 23.42], [2.85, 6.12, 23.42], [4.28, 9.18, 24.2], [4.28, 11.29, 24.24], [4.28, 7.07, 24.24], [2.86, 3.06, 25.09], [2.86, 0.97, 25.06], [2.85, 5.15, 25.06], [4.29, 0.02, 25.88], [4.28, 6.1, 25.88], [5.7, 9.18, 26.62], [0.01, 11.31, 26.71], [0.0, 7.05, 26.71], [4.28, 3.06, 27.61], [4.29, 0.98, 27.53], [4.29, 5.14, 27.54], [2.88, 12.22, 28.3], [2.88, 6.14, 28.3], [4.25, 9.18, 29.06], [4.22, 11.31, 29.11], [4.22, 7.05, 29.11], [3.7, 9.17, 52.17], [2.38, 11.21, 52.72], [1.24, 11.21, 50.63], [5.65, 9.17, 50.61], [4.09, 9.17, 48.58], [2.55, 11.21, 48.6], [1.25, 11.21, 46.61], [5.67, 9.17, 46.62], [4.1, 9.18, 44.63], [2.57, 11.22, 44.63], [1.25, 11.21, 42.64], [5.67, 9.17, 42.64], [4.1, 9.18, 40.66], [2.57, 11.22, 40.66], [1.25, 11.21, 38.67], [5.67, 9.17, 38.67], [4.1, 9.18, 36.69], [2.57, 11.22, 36.69], [1.23, 11.25, 34.74], [5.69, 9.18, 34.74], [4.0, 9.18, 32.84], [2.61, 11.28, 32.81], [1.1, 11.31, 31.04], [5.7, 9.18, 31.05], [3.7, 1.01, 52.17], [2.38, 3.05, 52.72], [1.24, 3.05, 50.63], [5.65, 1.01, 50.61], [4.09, 1.01, 48.58], [2.55, 3.05, 48.6], [1.25, 3.05, 46.61], [5.67, 1.01, 46.62], [4.1, 1.01, 44.63], [2.57, 3.06, 44.63], [1.25, 3.05, 42.64], [5.67, 1.01, 42.64], [4.1, 1.01, 40.66], [2.57, 3.06, 40.66], [1.25, 3.05, 38.67], [5.67, 1.01, 38.67], [4.1, 1.01, 36.69], [2.57, 3.06, 36.69], [1.24, 3.06, 34.74], [5.65, 1.04, 34.65], [4.12, 1.03, 32.59], [2.6, 3.06, 32.75], [1.04, 3.06, 31.03], [5.65, 1.08, 30.51], [3.7, 5.09, 52.17], [2.38, 7.13, 52.72], [1.24, 7.13, 50.63], [5.65, 5.09, 50.61], [4.09, 5.09, 48.58], [2.55, 7.13, 48.6], [1.25, 7.13, 46.61], [5.67, 5.09, 46.62], [4.1, 5.1, 44.63], [2.57, 7.14, 44.63], [1.25, 7.13, 42.64], [5.67, 5.09, 42.64], [4.1, 5.1, 40.66], [2.57, 7.14, 40.66], [1.25, 7.13, 38.67], [5.67, 5.09, 38.67], [4.1, 5.1, 36.69], [2.57, 7.14, 36.69], [1.23, 7.11, 34.74], [5.64, 5.08, 34.65], [4.12, 5.08, 32.59], [2.61, 7.08, 32.81], [1.1, 7.06, 31.04], [5.65, 5.04, 30.52]], "relaxed_positions_A": [[1.43, 3.07, 7.76], [1.42, 0.99, 7.85], [1.43, 5.14, 7.85], [5.7, 0.13, 8.64], [0.0, 6.0, 8.64], [1.43, 9.18, 9.35], [1.42, 11.29, 9.39], [1.43, 7.08, 9.39], [0.0, 3.06, 10.23], [5.71, 0.92, 10.29], [0.0, 5.2, 10.29], [1.42, 12.21, 11.08], [1.43, 6.15, 11.08], [0.0, 9.18, 11.86], [0.0, 11.28, 11.9], [0.0, 7.09, 11.9], [1.43, 3.06, 12.7], [1.43, 0.94, 12.71], [1.43, 5.18, 12.71], [0.0, 0.0, 13.54], [0.0, 6.12, 13.54], [1.43, 9.18, 14.36], [1.43, 11.28, 14.36], [1.43, 7.08, 14.36], [0.0, 3.06, 15.18], [0.0, 0.96, 15.18], [0.0, 5.16, 15.18], [1.43, 0.0, 16.01], [1.43, 6.12, 16.01], [2.85, 9.18, 16.83], [2.85, 11.28, 16.83], [2.85, 7.08, 16.83], [1.43, 3.06, 17.65], [1.43, 0.96, 17.65], [1.43, 5.16, 17.65], [0.0, 0.0, 18.48], [0.0, 6.12, 18.48], [1.43, 9.18, 19.3], [1.43, 11.28, 19.3], [1.43, 7.08, 19.3], [0.0, 3.06, 20.12], [0.0, 0.96, 20.12], [0.0, 5.16, 20.12], [1.43, 0.0, 20.95], [1.43, 6.12, 20.95], [2.85, 9.18, 21.77], [2.85, 11.28, 21.77], [2.85, 7.08, 21.77], [1.43, 3.06, 22.6], [1.43, 0.96, 22.6], [1.43, 5.16, 22.6], [0.0, 0.0, 23.42], [0.0, 6.12, 23.42], [1.43, 9.18, 24.23], [1.43, 11.29, 24.25], [1.43, 7.07, 24.25], [-0.0, 3.06, 25.09], [-0.01, 0.96, 25.06], [5.7, 5.16, 25.06], [1.42, 0.03, 25.89], [1.41, 6.09, 25.89], [2.9, 9.18, 26.64], [2.84, 11.34, 26.69], [2.84, 7.02, 26.69], [1.42, 3.06, 27.62], [1.41, 1.0, 27.55], [1.41, 5.12, 27.55], [5.67, 0.04, 28.4], [5.67, 6.08, 28.4], [1.5, 9.18, 28.93], [1.49, 11.31, 29.13], [1.49, 7.06, 29.13], [4.28, 3.07, 7.76], [4.28, 0.99, 7.85], [4.28, 5.14, 7.85], [2.85, 0.13, 8.64], [2.86, 6.0, 8.64], [4.28, 9.18, 9.35], [4.28, 11.29, 9.39], [4.28, 7.08, 9.39], [2.85, 3.06, 10.23], [2.85, 0.92, 10.29], [2.86, 5.2, 10.29], [4.28, 12.21, 11.08], [4.28, 6.15, 11.08], [2.85, 9.18, 11.86], [2.85, 11.28, 11.9], [2.86, 7.09, 11.9], [4.28, 3.06, 12.7], [4.28, 0.94, 12.71], [4.28, 5.18, 12.71], [2.85, 0.0, 13.54], [2.85, 6.12, 13.54], [4.28, 9.18, 14.36], [4.28, 11.28, 14.36], [4.28, 7.08, 14.36], [2.85, 3.06, 15.18], [2.85, 0.96, 15.18], [2.85, 5.16, 15.18], [4.28, 0.0, 16.01], [4.28, 6.12, 16.01], [5.71, 9.18, 16.83], [5.71, 11.28, 16.83], [5.71, 7.08, 16.83], [4.28, 3.06, 17.65], [4.28, 0.96, 17.65], [4.28, 5.16, 17.65], [2.85, 0.0, 18.48], [2.85, 6.12, 18.48], [4.28, 9.18, 19.3], [4.28, 11.28, 19.3], [4.28, 7.08, 19.3], [2.85, 3.06, 20.12], [2.85, 0.96, 20.12], [2.85, 5.16, 20.12], [4.28, 0.0, 20.95], [4.28, 6.12, 20.95], [5.71, 9.18, 21.77], [5.71, 11.28, 21.77], [5.71, 7.08, 21.77], [4.28, 3.06, 22.6], [4.28, 0.96, 22.6], [4.28, 5.16, 22.6], [2.85, 0.0, 23.42], [2.85, 6.12, 23.42], [4.29, 9.18, 24.21], [4.28, 11.29, 24.24], [4.28, 7.07, 24.24], [2.85, 3.06, 25.08], [2.85, 0.97, 25.05], [2.85, 5.15, 25.05], [4.28, 0.02, 25.88], [4.28, 6.1, 25.88], [5.7, 9.18, 26.65], [0.0, 11.32, 26.72], [0.0, 7.05, 26.72], [4.27, 3.06, 27.61], [4.28, 0.98, 27.52], [4.28, 5.14, 27.52], [2.88, 12.23, 28.29], [2.88, 6.13, 28.29], [4.27, 9.18, 29.1], [4.21, 11.31, 29.07], [4.21, 7.05, 29.07], [3.73, 9.17, 52.19], [2.41, 11.21, 52.73], [1.27, 11.22, 50.64], [5.69, 9.17, 50.63], [4.12, 9.18, 48.59], [2.58, 11.22, 48.62], [1.28, 11.21, 46.63], [5.7, 9.17, 46.63], [4.13, 9.18, 44.65], [2.61, 11.22, 44.65], [1.28, 11.21, 42.66], [5.7, 9.17, 42.66], [4.13, 9.18, 40.68], [2.61, 11.22, 40.67], [1.28, 11.21, 38.69], [5.7, 9.17, 38.69], [4.13, 9.18, 36.71], [2.61, 11.22, 36.7], [1.27, 11.25, 34.74], [5.72, 9.18, 34.76], [4.04, 9.18, 32.84], [2.65, 11.27, 32.8], [1.13, 11.3, 31.02], [5.76, 9.18, 31.08], [3.73, 1.01, 52.19], [2.41, 3.05, 52.73], [1.27, 3.05, 50.64], [5.69, 1.01, 50.63], [4.12, 1.01, 48.59], [2.58, 3.05, 48.62], [1.28, 3.05, 46.63], [5.7, 1.01, 46.63], [4.13, 1.02, 44.65], [2.61, 3.06, 44.65], [1.28, 3.05, 42.66], [5.7, 1.01, 42.66], [4.13, 1.02, 40.68], [2.61, 3.06, 40.67], [1.28, 3.05, 38.69], [5.7, 1.01, 38.69], [4.13, 1.02, 36.71], [2.61, 3.06, 36.7], [1.27, 3.06, 34.75], [5.67, 1.04, 34.66], [4.15, 1.04, 32.59], [2.61, 3.06, 32.76], [1.07, 3.06, 31.03], [5.67, 1.08, 30.51], [3.73, 5.09, 52.19], [2.41, 7.13, 52.73], [1.27, 7.13, 50.64], [5.69, 5.09, 50.63], [4.12, 5.09, 48.59], [2.58, 7.14, 48.62], [1.28, 7.13, 46.63], [5.7, 5.09, 46.63], [4.13, 5.1, 44.65], [2.61, 7.14, 44.65], [1.28, 7.13, 42.66], [5.7, 5.09, 42.66], [4.13, 5.1, 40.68], [2.61, 7.14, 40.67], [1.28, 7.13, 38.69], [5.7, 5.09, 38.69], [4.13, 5.1, 36.71], [2.61, 7.14, 36.7], [1.27, 7.11, 34.74], [5.67, 5.08, 34.66], [4.15, 5.08, 32.59], [2.65, 7.09, 32.8], [1.13, 7.06, 31.02], [5.67, 5.04, 30.51]], "largest_force_eV_per_A": 0.01}, "run_times": ["structure search with the learned potential PET-MAD and D3 (216 atoms): 323 s on 16 vCPUs (Intel Xeon).", "r²SCAN+rVV10 potentials and edges of a bulk crystal in our DFT code, 2 runs (4 to 8 atoms): 4 to 5 s each on 16 vCPUs (AMD EPYC).", "HSE06 band edges of a bulk crystal in our DFT code, 2 runs (4 to 8 atoms): 8 to 9 s each on 16 vCPUs (AMD EPYC).", "r²SCAN+rVV10 relaxation of a slab in our DFT code, 5 runs (72 to 216 atoms): 75 to 1,188 s each on 16 vCPUs (AMD EPYC).", "r²SCAN+rVV10 single point of a slab in our DFT code, 5 runs (72 to 216 atoms): 51 to 394 s each on 16 vCPUs (AMD EPYC)."]}